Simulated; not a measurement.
{"reaction": "TaH3F2 + AlH3 → TaH4F + AlH2F", "what": "Exchange of ligands in the gas: F on Ta changes places with H on the Al of AlH3.", "about": "One reaction of two uncharged molecules in the gas. The first is a precursor for atomic layer or chemical vapour deposition, a fragment of one or the product of its earlier exchanges, and the other a co-reactant, etchant, by-product or radical that it may meet. Such reactions run where doses overlap, and are only analogues of those on a surface. The reaction was listed by rule, so the same pair may react faster in another way, and its molecules may never have been made. Each is taken as a monomer, though some, such as BH3 and many of Al's, dimerise. Formulas show which atoms are joined, and no multiple bonds.", "method": {"program": "PySCF 2.15.1, in Gaussian basis sets with density fitting. Elements beyond Kr have scalar-relativistic core potentials, and lighter ones no relativity.", "search": "The learned potential OrbMol-v2 searched each molecule's shapes, conformers and spins. It sought the path from random guesses with the bonds half made, and by drawing the free molecules together, and followed each saddle down on both sides. Isomers of one complex are taken to interconvert freely.", "structures": "The lowest few forms of each molecule and the lowest path's saddles were relaxed in ωB97X-D3(BJ), in def2-TZVP with def2-SVP on C and H. So were that path's intermediates, and the reactants' complex and the deepest one where the potential binds them by over 34 kJ/mol, in one whole spin. That functional also gave the harmonic vibrations (by finite differences), the dipoles, the Mayer bond orders and the Hirshfeld charges, whose free atoms are spherical, spin-restricted Hartree–Fock ones.", "energies": "Single points on those structures in def2-TZVPD, with no counterpoise correction. ωB97M-V is the main method, and each molecule has the spin that is lowest in it. Open shells are unrestricted, and so is a singlet saddle, pair's complex or molecule with a partly filled d shell, where ωB97X-D3(BJ) finds that lower. Those states were tested for stability only in that functional, from which the others start. The d⁰ molecules of Cr, Ru and Os were tested too, unless a doubt says otherwise, but are taken as open shells only where all four functionals prefer that by 8 kJ/mol or more, since exact exchange favours it. Other singlet molecules are restricted and untested. r²SCAN has no exact exchange, and usually puts barriers too low. Spin–orbit coupling is left out, but for the levels of free O, OH and halogen atoms, which are from separate first-order PBE0 runs in our DFT code.", "CCSD(T)": "On restricted Hartree–Fock orbitals with a frozen core, in def2-TZVPP, plus MP2's change on going to def2-QZVPP. It isn't extrapolated to a complete basis. Transition metals' outer s and p shells, and the d shells of Ga to Br and In to I, are correlated in these valence bases with no counterpoise correction, which overbinds their saddles and complexes (by up to 26 kJ/mol, or 39%, in a few tests in MP2).", "thermal_terms": "Ideal gases at 1 bar, of rigid rotors with unscaled harmonic vibrations, each in one conformer. The entropy of modes under about 100 cm⁻¹ is damped by Grimme's formula. All the methods share these terms.", "rates": "Transition-state theory from the free reactants over each saddle, with Eckart's tunnelling. That is in series with their meeting, as hard spheres 5 Å across, and with the products' parting, by detailed balance with such a meeting (or for a single product, with its falling apart at kT/h). They're forward rates, in the limit of high pressure, with any complex in a steady state. An error of 10 kJ/mol changes one eightfold at 300 °C. The shared entropies' error can be tenfold too, and isn't in the spread."}, "known_errors": ["Against measurements on small molecules, ωB97M-V missed three of our five marks. Its reaction enthalpies are off by 7 kJ/mol on average (8%) in 27 cases with no transition metal, which passed, and by 20 (24%) in 14 with one, which missed. Its 16 rates of abstraction are off threefold on average, which passed. Its 12 other rates are off twentyfold, and their changes between like cases by 106%, which missed. The worst are its only two of transition metals: Ti(NMe2)4 with NH3 is ten million times too slow, for no known reason, and Fe(CO)4 with H2, which changes spin, 20,000 times too fast. Its 20 activation energies are off by 7 kJ/mol (42%), which missed. In that order CCSD(T), which lacks that Ti case, is off by 6%, 16%, elevenfold, eightfold and 21%. Four more cases have no calculated rate. Nearly all the rates are of silanes and germanes, and none is of Mo, W, Ru, Rh or Ir, nor of an exchange between centres, a silylation, an addition to an oxo or a transfer of O.", "In 47 random cases with a rate, most of them small, a separate search from other random starts gave one over ten times higher in 1 (2%), by 300,000 times, and over ten times lower in 2.", "DFT refines only the potential's lowest saddle for a stage, unless that fails. "], "molecules": {"TaH3F2": {"spin": "singlet", "reacting_bonds": ["Ta–F 1.86 Å, order 1.06"], "charges_e": ["Ta +0.73"], "dipole_D": 1.31, "symmetry_number": 2}, "AlH3": {"spin": "singlet", "reacting_bonds": ["Al–H 1.59 Å, order 0.95"], "charges_e": ["Al +0.49"], "dipole_D": 0.0, "symmetry_number": 6}, "TaH4F": {"spin": "singlet", "reacting_bonds": ["Ta–H 1.76 Å, order 0.97"], "charges_e": ["Ta +0.68"], "dipole_D": 1.21, "symmetry_number": 1}, "AlH2F": {"spin": "singlet", "reacting_bonds": ["Al–F 1.66 Å, order 1.08"], "charges_e": ["Al +0.61"], "dipole_D": 1.37, "symmetry_number": 2}}, "reaction_enthalpy_at_298_K_kJ_mol": {"ωB97M-V": 42.6, "PW6B95-D3(BJ)": 45.0, "PBE0-D3(BJ)": 48.2, "r²SCAN-D4": 51.5, "CCSD(T)": 45.4, "range": "8.9 kJ/mol, 19% of their mean size", "signs": "agree"}, "of_which_zero_point_kJ_mol": -2.1, "reaction_entropy_at_298_K_J_mol_K": 27.9, "ωB97M-V_reaction_free_energy_at_1_bar_kJ_mol": {"100 °C": 32.1, "200 °C": 29.3, "300 °C": 26.4, "400 °C": 23.5}, "paths": [{"whole_spin": "singlet", "tries": 64, "path": "The lowest found. A lower one may exist.", "stages": [{"no_barrier": "On the potential the free reactants can fall together into the products' complex with no barrier. ωB97X-D3(BJ) single points at 17 places on that approach, from +1 to -155 kJ/mol over those molecules in their lowest spins, show none over 4 kJ/mol, though one between two of them wouldn't show, and that functional and basis tend to bind more than ωB97M-V does."}], "lowest_complexes_found": [{"what": "the reactants' complex", "enthalpy_over_the_free_reactants_at_298_K_kJ_mol": {"ωB97M-V": -131.0, "PW6B95-D3(BJ)": -140.1, "PBE0-D3(BJ)": -138.0, "r²SCAN-D4": -139.8, "range": "9.1 kJ/mol, 7% of their mean size", "signs": "agree"}, "entropy_at_298_K_J_mol_K": -150.1, "parting": ["Ta–F 1.86 Å, order 1.07", "Al–H 1.70 Å, order 0.44"], "forming": ["Ta–H 1.92 Å, order 0.50", "Al–F 4.13 Å, order 0.00"], "other_bonds_between_the_two": ["Ta–Al 2.81 Å, order 0.45", "H–Al 1.70 Å, order 0.44"], "charge_on_the_first_reactants_atoms_e": 0.06}]}], "rates": {"no_saddle": "The methods enter only by the reaction's free energy, so their agreement says nothing of the rate's error.", "°C": [100, 200, 300, 400], "log10_rate_constant_cm3_per_molecule_and_s": {"ωB97M-V": [-13.9, -12.6, -11.8, -11.2], "PW6B95-D3(BJ)": [-14.3, -12.9, -12.0, -11.3], "PBE0-D3(BJ)": [-14.7, -13.3, -12.3, -11.6], "r²SCAN-D4": [-15.2, -13.6, -12.6, -11.8], "CCSD(T)": [-14.3, -12.9, -12.0, -11.4], "range": [1.3, 1.0, 0.8, 0.6]}, "ωB97M-V_log10_chance_per_collision": [-4.6, -3.3, -2.5, -1.9], "ωB97M-V_limited_at_300_°C_by": "the products' parting, so this is only a ceiling, and the need to line up can make the real rate far lower"}, "doubts": ["Some of these results are doubtful; see the notes after them."], "notes_on_the_results": {"doubts": ["At 100 °C and 1 bar a complex's free energy in ωB97M-V is 75 kJ/mol under both the free reactants' and the products'. So once collisions have cooled it the pair can be held there, and the products may come far more slowly than this rate, which counts only free reactants."]}, "run_times": ["search over shapes, conformers and spins, with the learned potential OrbMol-v2, 4 runs (4 to 6 atoms): 10 to 28 s each on 4 vCPUs (AMD EPYC, Intel Xeon).", "ωB97X-D3(BJ) relaxations and vibrations, and single points in four functionals, in PySCF, 4 runs (4 to 6 atoms): 15 to 95 s each on 4 vCPUs (AMD EPYC, Intel Xeon).", "search for forms with the ligands in other places, with the learned potential OrbMol-v2, 2 runs (6 atoms): 28 to 30 s each on 4 vCPUs (AMD EPYC).", "ωB97X-D3(BJ) relaxations and vibrations, and single points in four functionals, in PySCF, 2 runs (6 atoms): 62 to 88 s each on 8 vCPUs (Intel Xeon).", "search for a reaction's path, with the learned potential OrbMol-v2 (10 atoms): 206 s on 16 vCPUs (AMD EPYC).", "ωB97X-D3(BJ) single points along a path, in PySCF (10 atoms): 119 s on 8 vCPUs (AMD EPYC).", "ωB97X-D3(BJ) relaxation of a complex, its vibrations, and single points in four functionals, in PySCF (10 atoms): 253 s on 8 vCPUs (Intel Xeon).", "CCSD(T) in a triple-zeta basis, and MP2 in that and a quadruple-zeta one, in PySCF, 4 runs (4 to 6 atoms): 7 to 155 s each on 4 vCPUs (AMD EPYC)."]}